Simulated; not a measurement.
{"formula": "Y3PO3", "space_group": "C2/m", "property": "band gap", "method": {"name": "HSE06, without phonons or spin–orbit coupling, but for the values that name the coupling", "program": "dft", "known_error": "In our tests on 150 semiconductors to which it gave 1 to 4 eV, HSE06 missed the measured gap by 0.3 eV on average, and was up to about 1 eV too narrow in ionic ones."}, "notes": ["HSE06's band edges were sought on its k-mesh, at points where the ground state's bands lie at or near their edges, and where its own levels pointed to a narrower gap. So a place that symmetry doesn't fix is usually taken from those bands, and is only rough.", "Coordinates of k are in the reciprocal axes of the conventional cell."], "values": {"band_gap_eV": 2.1, "gap_type": "indirect", "valence_top_at": "zone-boundary point k = (0, 0, 0.5)", "conduction_bottom_at": "near k = (1, 0.24, 0)", "least_direct_gap_eV": 2.28, "least_direct_gap_at": "zone-boundary point k = (1, 0, 0)", "band_gap_with_spin_orbit_eV": 2.1}, "structure": {"cell": {"a": 12.798, "b": 3.699, "c": 11.544, "beta": 118.67}, "sites": [["Y", "4i", 0.1129, 0, 0.4425], ["Y", "4i", 0.1256, 0, 0.8896], ["Y", "4i", 0.3299, 0, 0.785], ["P", "4i", 0.3815, 0, 0.316], ["O", "4i", 0.0675, 0, 0.201], ["O", "4i", 0.3104, 0, 0.5883], ["O", "4i", 0.3357, 0, 0.9853]], "relaxed_in": "r²SCAN", "starting_structure": "a guess, made by putting other elements into a known structure and scaling its cell"}, "ground_state": {"method": "r²SCAN", "program": "dft", "energy_above_hull_meV_per_atom": 99, "band_gap_eV": 1.67, "magnetic_order": "none"}, "notes_on_the_results": {"notes": ["Spin–orbit coupling doesn't change the gap in r²SCAN on this structure, and so is taken not to change HSE06's."]}, "run_times": {"this_property": ["HSE06 single point with band energies (14 atoms, 36 k-points, bands at 7 k-points): 22 s on 16 vCPUs (AMD EPYC).", "r²SCAN+SOC single point with band energies (14 atoms, 36 k-points, with a search for the band edges over many further k-points): 16 s on 16 vCPUs (AMD EPYC).", "Together these used 10 vCPU-minutes.", "Of these, the runs added for a study of the band edges with spin–orbit coupling (methods run: r²SCAN+SOC) used 4.3 vCPU-minutes.", "A calculation may also rest on runs that weren't added for it."]}}